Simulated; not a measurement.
{"material": "I4/mmm CaO₂(001) on P6₃/mmc WSe₂(0001)", "family": "junctions of semiconductors and insulators", "design": {"substrate": "WSe2", "film": "CaO2", "fit": 1}, "method": "One abrupt interface between two stoichiometric slabs in vacuum, at 0 K, with the film strained to the substrate. Indices are on the axes of each space group's standard setting. Each crystal was relaxed beforehand in r²SCAN+rVV10 in VASP. The learned potential PET-MAD ranked its faces and endings, and with D3 chose the arrangement, and but for magnetic metals and some other magnets set the film's thinning and inner displacements and each slab's far face, which DFT holds as they are. r²SCAN+rVV10 in our DFT code (PAW, 480 eV, dipole correction) relaxed up to 6 Å on each side of the interface, and the same atoms of each slab alone, for up to three pairs of endings. The values are those of the pair with the highest work of separation less the cost of its two cuts, which is the potential's less what the bare slabs gain in DFT. Band edges are those of the unstrained bulk crystals in HSE06, plus any spin–orbit shift from r²SCAN in VASP, lined up by the atoms' potentials in each slab's middle, and followed to the interface along any field there.", "check_against_measurements": {"summary": "The valence offsets were compared with published measurements on 103 pairs, whatever face was measured, and the conduction offsets on 40, many of them derived from measured gaps. They were 0.91 and 0.93 eV off (root mean square). Half of the valence offsets were within 0.38 eV, but 19 missed by over 1 eV, and the worst by 3.9 eV. Sorted afterwards, those with a face that is said to be made neutral by a partly filled plane, or with a warning of a field, did no better than predicting no change, and those with a gap of over 6 eV were about 1.2 eV off. The work and the dipole are unchecked. About a fifth of the library was added after this comparison: most of its magnets, ordered alloys and semimetals, every crystal of over 24 atoms, and those with Pr, Nd or a noble gas.", "properties": {"valence offset": {"bar": "missed, with a mean error in a change of 0.92 eV, against a bar of 0.35 and 1.76 for predicting no change", "least_change_taken_as_resolved": "0.95 eV"}, "conduction offset": {"bar": "missed, with a mean error in a change of 0.70 eV, against a bar of 0.35 and 1.42 for predicting no change", "least_change_taken_as_resolved": "0.95 eV"}}}, "known_limit": "Our DFT code often warns that a k-mesh, which is shifted off Γ, lacks the crystal's symmetry. For 107 bulk crystals with that warning, the HSE06 gaps were within 0.1 eV of VASP's. Its effect on the slabs is untested.", "warnings": ["Nothing tests how far the two crystals would react in time, or whether this interface could be grown. Other faces, endings or oxygen contents can give very different values."], "substrate": {"formula": "WSe2", "space_group": "P6_3/mmc", "lattice_lengths_A": [3.299, 3.299, 13.083], "face": "(0001)", "cells_in_the_ending": 1, "outer_planes_before_relaxing": "Se, W at 1.7 Å", "on_the_relaxed_bare_face": "each element's outermost atom lies at a depth of 0.0 Å for Se and 1.7 Å for W", "hse06_gap_eV": 1.42, "r2scan_rvv10_gap_without_spin_orbit_coupling_eV": 1.12, "spin_orbit_coupling_included": true, "bare_ionisation_energy_eV": 5.12, "bare_electron_affinity_eV": 3.7}, "film": {"formula": "CaO2", "space_group": "I4/mmm", "lattice_lengths_A": [3.273, 3.273, 6.634], "face": "(001)", "cells_in_the_ending": 1, "outer_planes_before_relaxing": "O, Ca at 0.8 Å, O at 1.5 Å", "on_the_relaxed_bare_face": "each element's outermost atom lies at a depth of 0.0 Å for O and 0.8 Å for Ca", "note": "The lattice lengths are the unstrained crystal's, and the bare levels the strained film's.", "hse06_gap_eV": 5.11, "r2scan_rvv10_gap_without_spin_orbit_coupling_eV": 3.51, "spin_orbit_coupling_included": false, "bare_ionisation_energy_eV": 6.48, "bare_electron_affinity_eV": 1.37}, "fit": "7 cells of CaO₂(001) on 8 of WSe₂(0001), with [100] along [11-20], in 75.4 Å² and 222 atoms; the film is strained by +0.8% and −0.2% in the plane and +0.0% along its normal", "values": {"valence_offset_eV": -1.54, "conduction_offset_eV": 2.15, "work_of_separation_J_per_m2": 0.36, "shortest_distance_across_A": 2.96, "interface_dipole_eV": -0.18, "alignment": "straddling (type I), with the lower conduction edge in WSe₂ and the higher valence edge in WSe₂"}, "standard_errors": {}, "definitions": {"valence_offset_eV": "The film's valence edge less the substrate's.", "conduction_offset_eV": "The film's conduction edge less the substrate's.", "work_of_separation_J_per_m2": "The energy to part the interface into two relaxed slabs, with the film still strained.", "shortest_distance_across_A": "The shortest distance between an atom of the substrate and one of the film.", "interface_dipole_eV": "How far joining raises the film's levels against the substrate's, from where a common vacuum level puts them."}, "search": ["the learned potential PET-MAD, with D3's dispersion, relaxed 32 placings, and has a work of separation of 0.35 J/m² for this one", "WSe₂ ends, before relaxing and in one cell of its face, in Se, W at 1.7 Å", "CaO₂ ends, before relaxing and in one cell of its face, in O, Ca at 0.8 Å, O at 1.5 Å"], "other_endings": [], "bonding": "shortest distance across 2.96 Å (O–Se, the film's atom first); contacts within 1.17 times their covalent radii and 0.7 Å of both atoms' shortest: none", "structure": {"cell_A": [[3.299, 0.0, 0.0], [0.0, 22.858, 0.0], [0.0, 0.0, 57.6]], "symbols": "Se W Se Se W Se Se W Se Se W Se Se W Se Se W Se Se W Se Se W Se Se W Se Se W Se Se W Se Se W Se Se W Se Se W Se Se W Se Se W Se Se W Se Se W Se Se W Se Se W Se Se W Se Se W Se Se W Se Se W Se Se W Se Se W Se Se W Se Se W Se Se W Se Se W Se Se W Se Se W Se O Ca O O Ca O O Ca O O Ca O O Ca O O Ca O O Ca O O Ca O O Ca O O Ca O O Ca O O Ca O O Ca O O Ca O O Ca O O Ca O O Ca O O Ca O O Ca O O Ca O O Ca O O Ca O O Ca O O Ca O O Ca O O Ca O O Ca O O Ca O O Ca O O Ca O O Ca O O Ca O O Ca O O Ca O O Ca O O Ca O O Ca O O Ca O O Ca O O Ca O O Ca O O Ca O", "substrate_atoms": 96, "positions_from_the_learned_potential_A": [[1.66, 0.95, 6.71], [0.0, 1.9, 8.37], [1.65, 0.95, 10.03], [3.3, 1.9, 13.35], [1.65, 0.95, 15.01], [3.3, 1.9, 16.68], [1.65, 0.95, 19.89], [3.3, 1.9, 21.56], [1.65, 0.95, 23.22], [3.25, 1.93, 26.48], [1.6, 0.96, 28.12], [3.25, 1.89, 29.8], [0.01, 3.8, 6.71], [1.65, 4.76, 8.37], [0.0, 3.8, 10.03], [1.65, 4.76, 13.35], [3.3, 3.81, 15.01], [1.65, 4.76, 16.68], [3.3, 3.81, 19.89], [1.65, 4.76, 21.56], [3.3, 3.81, 23.22], [1.6, 4.79, 26.52], [3.25, 3.81, 28.16], [1.6, 4.73, 29.84], [1.66, 6.66, 6.71], [0.0, 7.61, 8.37], [1.65, 6.66, 10.03], [-0.0, 7.62, 13.35], [1.65, 6.67, 15.01], [-0.0, 7.62, 16.68], [1.65, 6.67, 19.89], [-0.0, 7.62, 21.56], [1.65, 6.67, 23.22], [3.25, 7.64, 26.57], [1.6, 6.66, 28.22], [3.25, 7.59, 29.89], [0.01, 9.52, 6.71], [1.65, 10.47, 8.37], [0.0, 9.52, 10.03], [1.65, 10.48, 13.35], [3.3, 9.52, 15.01], [1.65, 10.48, 16.68], [3.3, 9.52, 19.89], [1.65, 10.48, 21.56], [3.3, 9.52, 23.22], [1.61, 10.48, 26.6], [3.26, 9.53, 28.26], [1.61, 10.48, 29.93], [1.66, 12.37, 6.71], [0.0, 13.33, 8.37], [1.65, 12.37, 10.03], [-0.0, 13.33, 13.35], [1.65, 12.38, 15.01], [-0.0, 13.33, 16.68], [1.65, 12.38, 19.89], [-0.0, 13.33, 21.56], [1.65, 12.38, 23.22], [3.26, 13.33, 26.6], [1.6, 12.39, 28.26], [3.25, 13.36, 29.91], [0.01, 15.23, 6.71], [1.65, 16.18, 8.37], [0.0, 15.23, 10.03], [1.65, 16.19, 13.35], [-0.0, 15.24, 15.01], [1.65, 16.19, 16.68], [-0.0, 15.24, 19.89], [1.65, 16.19, 21.56], [-0.0, 15.24, 23.22], [1.61, 16.17, 26.55], [3.26, 15.26, 28.23], [1.61, 16.24, 29.88], [1.66, 18.09, 6.71], [0.0, 19.04, 8.37], [1.65, 18.09, 10.03], [3.3, 19.05, 13.35], [1.65, 18.1, 15.01], [3.3, 19.05, 16.68], [1.65, 18.1, 19.89], [3.3, 19.05, 21.56], [1.65, 18.1, 23.22], [3.25, 19.04, 26.5], [1.6, 18.11, 28.17], [3.25, 19.08, 29.81], [0.01, 20.95, 6.71], [1.65, 21.9, 8.37], [0.0, 20.95, 10.03], [1.65, 21.91, 13.35], [3.3, 20.95, 15.01], [1.65, 21.91, 16.68], [3.3, 20.95, 19.89], [1.65, 21.91, 21.56], [3.3, 20.95, 23.22], [1.61, 21.91, 26.47], [3.25, 20.97, 28.13], [1.6, 21.92, 29.79], [1.82, 3.78, 50.89], [0.17, 2.15, 50.07], [1.82, 3.79, 49.38], [0.15, 2.16, 47.54], [1.81, 3.79, 46.78], [0.17, 2.16, 46.04], [1.82, 3.79, 44.23], [0.17, 2.16, 43.48], [1.82, 3.79, 42.73], [0.17, 2.16, 40.91], [1.82, 3.79, 40.16], [0.17, 2.16, 39.41], [1.82, 3.79, 37.6], [0.16, 2.18, 36.86], [1.81, 3.85, 36.1], [0.19, 2.18, 34.26], [1.81, 3.81, 33.56], [0.13, 2.16, 32.75], [1.82, 0.52, 50.89], [0.17, 21.74, 50.07], [1.82, 0.52, 49.38], [0.15, 21.76, 47.54], [1.81, 0.53, 46.78], [0.17, 21.75, 46.04], [1.82, 0.53, 44.23], [0.17, 21.75, 43.48], [1.82, 0.53, 42.73], [0.17, 21.75, 40.91], [1.82, 0.53, 40.16], [0.17, 21.75, 39.41], [1.82, 0.53, 37.6], [0.16, 21.78, 36.88], [1.79, 0.58, 36.1], [0.11, 21.75, 34.25], [1.81, 0.54, 33.58], [0.23, 21.76, 32.75], [1.82, 20.11, 50.89], [0.17, 18.48, 50.07], [1.82, 20.11, 49.38], [0.15, 18.49, 47.54], [1.81, 20.12, 46.78], [0.17, 18.49, 46.04], [1.82, 20.12, 44.23], [0.17, 18.49, 43.48], [1.82, 20.12, 42.73], [0.17, 18.49, 40.91], [1.82, 20.12, 40.16], [0.17, 18.49, 39.41], [1.82, 20.12, 37.6], [0.14, 18.51, 36.87], [1.8, 20.18, 36.1], [0.17, 18.47, 34.26], [1.8, 20.12, 33.59], [0.13, 18.5, 32.75], [1.82, 16.84, 50.89], [0.17, 15.21, 50.07], [1.82, 16.85, 49.38], [0.15, 15.22, 47.54], [1.81, 16.85, 46.78], [0.17, 15.22, 46.04], [1.82, 16.85, 44.23], [0.17, 15.22, 43.48], [1.82, 16.85, 42.73], [0.17, 15.22, 40.91], [1.82, 16.85, 40.16], [0.17, 15.22, 39.41], [1.82, 16.85, 37.6], [0.13, 15.24, 36.87], [1.73, 16.9, 36.1], [0.17, 15.23, 34.26], [1.8, 16.85, 33.56], [0.13, 15.22, 32.75], [1.82, 13.58, 50.89], [0.17, 11.95, 50.07], [1.82, 13.58, 49.38], [0.15, 11.96, 47.54], [1.81, 13.59, 46.78], [0.17, 11.95, 46.04], [1.82, 13.59, 44.23], [0.17, 11.95, 43.48], [1.82, 13.59, 42.73], [0.17, 11.95, 40.91], [1.82, 13.59, 40.16], [0.17, 11.95, 39.41], [1.82, 13.59, 37.6], [0.14, 11.97, 36.87], [1.73, 13.64, 36.11], [0.12, 11.96, 34.26], [1.8, 13.6, 33.6], [0.2, 11.97, 32.75], [1.82, 10.31, 50.89], [0.17, 8.68, 50.07], [1.82, 10.32, 49.38], [0.15, 8.69, 47.54], [1.81, 10.32, 46.78], [0.17, 8.69, 46.04], [1.82, 10.32, 44.23], [0.17, 8.69, 43.48], [1.82, 10.32, 42.73], [0.17, 8.69, 40.91], [1.82, 10.32, 40.16], [0.17, 8.69, 39.41], [1.82, 10.32, 37.6], [0.15, 8.71, 36.87], [1.76, 10.38, 36.1], [0.18, 8.73, 34.26], [1.8, 10.34, 33.55], [0.12, 8.68, 32.75], [1.82, 7.05, 50.89], [0.17, 5.42, 50.07], [1.82, 7.05, 49.38], [0.15, 5.43, 47.54], [1.81, 7.06, 46.78], [0.17, 5.42, 46.04], [1.82, 7.06, 44.23], [0.17, 5.42, 43.48], [1.82, 7.06, 42.73], [0.17, 5.42, 40.91], [1.82, 7.06, 40.16], [0.17, 5.42, 39.41], [1.82, 7.06, 37.6], [0.16, 5.45, 36.87], [1.78, 7.11, 36.1], [0.11, 5.45, 34.25], [1.8, 7.08, 33.59], [0.22, 5.44, 32.75]], "relaxed_positions_A": [[1.66, 0.95, 6.71], [0.0, 1.9, 8.37], [1.65, 0.95, 10.03], [3.3, 1.9, 13.35], [1.65, 0.95, 15.01], [3.3, 1.9, 16.68], [1.65, 0.95, 19.89], [3.3, 1.9, 21.56], [1.65, 0.95, 23.22], [3.27, 1.92, 26.46], [1.62, 0.95, 28.12], [3.27, 1.89, 29.79], [0.01, 3.8, 6.71], [1.65, 4.76, 8.37], [0.0, 3.8, 10.03], [1.65, 4.76, 13.35], [3.3, 3.81, 15.01], [1.65, 4.76, 16.68], [3.3, 3.81, 19.89], [1.65, 4.76, 21.56], [3.3, 3.81, 23.22], [1.62, 4.79, 26.5], [3.27, 3.81, 28.15], [1.63, 4.73, 29.83], [1.66, 6.66, 6.71], [0.0, 7.61, 8.37], [1.65, 6.66, 10.03], [0.0, 7.62, 13.35], [1.65, 6.67, 15.01], [0.0, 7.62, 16.68], [1.65, 6.67, 19.89], [0.0, 7.62, 21.56], [1.65, 6.67, 23.22], [3.27, 7.64, 26.55], [1.62, 6.66, 28.2], [3.27, 7.6, 29.87], [0.01, 9.52, 6.71], [1.65, 10.47, 8.37], [0.0, 9.52, 10.03], [1.65, 10.48, 13.35], [3.3, 9.52, 15.01], [1.65, 10.48, 16.68], [3.3, 9.52, 19.89], [1.65, 10.48, 21.56], [3.3, 9.52, 23.22], [1.63, 10.48, 26.58], [3.28, 9.52, 28.24], [1.63, 10.48, 29.91], [1.66, 12.37, 6.71], [0.0, 13.33, 8.37], [1.65, 12.37, 10.03], [0.0, 13.33, 13.35], [1.65, 12.38, 15.01], [0.0, 13.33, 16.68], [1.65, 12.38, 19.89], [0.0, 13.33, 21.56], [1.65, 12.38, 23.22], [3.27, 13.33, 26.57], [1.62, 12.39, 28.24], [3.27, 13.36, 29.9], [0.01, 15.23, 6.71], [1.65, 16.18, 8.37], [0.0, 15.23, 10.03], [1.65, 16.19, 13.35], [0.0, 15.24, 15.01], [1.65, 16.19, 16.68], [0.0, 15.24, 19.89], [1.65, 16.19, 21.56], [0.0, 15.24, 23.22], [1.63, 16.18, 26.53], [3.28, 15.25, 28.22], [1.63, 16.23, 29.87], [1.66, 18.09, 6.71], [0.0, 19.04, 8.37], [1.65, 18.09, 10.03], [3.3, 19.05, 13.35], [1.65, 18.1, 15.01], [3.3, 19.05, 16.68], [1.65, 18.1, 19.89], [3.3, 19.05, 21.56], [1.65, 18.1, 23.22], [3.27, 19.04, 26.48], [1.62, 18.11, 28.16], [3.27, 19.08, 29.81], [0.01, 20.95, 6.71], [1.65, 21.9, 8.37], [0.0, 20.95, 10.03], [1.65, 21.91, 13.35], [3.3, 20.95, 15.01], [1.65, 21.91, 16.68], [3.3, 20.95, 19.89], [1.65, 21.91, 21.56], [3.3, 20.95, 23.22], [1.62, 21.91, 26.46], [3.27, 20.96, 28.13], [1.62, 21.92, 29.79], [1.82, 3.77, 50.83], [0.17, 2.14, 50.01], [1.82, 3.78, 49.33], [0.16, 2.15, 47.48], [1.81, 3.78, 46.72], [0.17, 2.15, 45.98], [1.82, 3.78, 44.17], [0.17, 2.15, 43.42], [1.82, 3.78, 42.67], [0.17, 2.15, 40.85], [1.82, 3.78, 40.1], [0.17, 2.15, 39.35], [1.82, 3.78, 37.54], [0.16, 2.18, 36.78], [1.8, 3.85, 36.05], [0.21, 2.18, 34.24], [1.82, 3.81, 33.53], [0.12, 2.16, 32.73], [1.82, 0.51, 50.83], [0.17, 21.73, 50.01], [1.82, 0.51, 49.33], [0.16, 21.75, 47.48], [1.81, 0.52, 46.72], [0.17, 21.74, 45.98], [1.82, 0.52, 44.17], [0.17, 21.74, 43.42], [1.82, 0.52, 42.67], [0.17, 21.74, 40.85], [1.82, 0.52, 40.1], [0.17, 21.74, 39.35], [1.82, 0.52, 37.54], [0.16, 21.77, 36.79], [1.79, 0.58, 36.05], [0.1, 21.75, 34.23], [1.81, 0.53, 33.55], [0.23, 21.77, 32.73], [1.82, 20.1, 50.83], [0.17, 18.47, 50.01], [1.82, 20.1, 49.33], [0.16, 18.48, 47.48], [1.81, 20.11, 46.72], [0.17, 18.48, 45.98], [1.82, 20.11, 44.17], [0.17, 18.48, 43.42], [1.82, 20.11, 42.67], [0.17, 18.48, 40.85], [1.82, 20.11, 40.1], [0.17, 18.48, 39.35], [1.82, 20.11, 37.54], [0.14, 18.51, 36.78], [1.79, 20.18, 36.05], [0.19, 18.46, 34.24], [1.8, 20.12, 33.55], [0.12, 18.52, 32.73], [1.82, 16.83, 50.83], [0.17, 15.2, 50.01], [1.82, 16.84, 49.33], [0.16, 15.22, 47.48], [1.81, 16.84, 46.72], [0.17, 15.21, 45.98], [1.82, 16.84, 44.17], [0.17, 15.21, 43.42], [1.82, 16.84, 42.67], [0.17, 15.21, 40.85], [1.82, 16.84, 40.1], [0.17, 15.21, 39.35], [1.82, 16.84, 37.54], [0.14, 15.24, 36.79], [1.75, 16.91, 36.05], [0.16, 15.22, 34.23], [1.81, 16.85, 33.52], [0.15, 15.23, 32.73], [1.82, 13.57, 50.83], [0.17, 11.94, 50.01], [1.82, 13.57, 49.33], [0.16, 11.95, 47.48], [1.81, 13.58, 46.72], [0.17, 11.95, 45.98], [1.82, 13.58, 44.17], [0.17, 11.95, 43.42], [1.82, 13.58, 42.67], [0.17, 11.95, 40.85], [1.82, 13.58, 40.1], [0.17, 11.95, 39.35], [1.82, 13.58, 37.54], [0.15, 11.97, 36.79], [1.75, 13.64, 36.05], [0.15, 11.95, 34.23], [1.81, 13.59, 33.55], [0.17, 11.98, 32.72], [1.82, 10.3, 50.83], [0.17, 8.67, 50.01], [1.82, 10.31, 49.33], [0.16, 8.68, 47.48], [1.81, 10.31, 46.72], [0.17, 8.68, 45.98], [1.82, 10.31, 44.17], [0.17, 8.68, 43.42], [1.82, 10.31, 42.67], [0.17, 8.68, 40.85], [1.82, 10.31, 40.1], [0.17, 8.68, 39.35], [1.82, 10.31, 37.54], [0.15, 8.71, 36.78], [1.77, 10.38, 36.05], [0.19, 8.73, 34.23], [1.81, 10.33, 33.51], [0.13, 8.68, 32.73], [1.82, 7.04, 50.83], [0.17, 5.41, 50.01], [1.82, 7.04, 49.33], [0.16, 5.42, 47.48], [1.81, 7.05, 46.72], [0.17, 5.41, 45.98], [1.82, 7.05, 44.17], [0.17, 5.41, 43.42], [1.82, 7.05, 42.67], [0.17, 5.41, 40.85], [1.82, 7.05, 40.1], [0.17, 5.41, 39.35], [1.82, 7.05, 37.54], [0.16, 5.45, 36.79], [1.78, 7.11, 36.05], [0.12, 5.45, 34.23], [1.81, 7.07, 33.55], [0.21, 5.43, 32.73]], "largest_force_eV_per_A": 0.044}, "run_times": ["structure search with the learned potential PET-MAD and D3 (222 atoms): 351 s on 16 vCPUs (Intel Xeon).", "r²SCAN+rVV10 potentials and edges of a bulk crystal in our DFT code, 2 runs (3 to 6 atoms): 4 to 6 s each on 16 vCPUs (AMD EPYC).", "HSE06 band edges of a bulk crystal in our DFT code, 2 runs (3 to 6 atoms): 6 to 15 s each on 16 vCPUs (AMD EPYC).", "r²SCAN+rVV10 relaxation of a slab in our DFT code (222 atoms): 2,197 s on 60 vCPUs (Intel Xeon).", "r²SCAN+rVV10 single point of a slab in our DFT code (222 atoms): 614 s on 60 vCPUs (Intel Xeon).", "r²SCAN+rVV10 relaxation of a slab in our DFT code, 2 runs (96 to 126 atoms): 305 to 307 s each on 16 vCPUs (AMD EPYC).", "r²SCAN+rVV10 single point of a slab in our DFT code, 2 runs (96 to 126 atoms): 153 to 215 s each on 16 vCPUs (AMD EPYC)."]}